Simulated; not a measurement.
{"material": "amorphous Ge₃₁Si₂₀S₄₀.₂Se₈.₈", "family": "chalcogenide glasses", "design": {"Ge": 31, "As": 0, "Sb": 0, "Si": 20, "Ga": 0, "chalcogens": {"S": 82, "Se": 18}}, "nominal_atomic_percent": {"Ge": 31, "Si": 20, "S": 40.18, "Se": 8.82}, "method": "One small cell of this glass, which a learned potential quenched from the melt. r²SCAN-D3 in the DFT code relaxed the atoms without spin, in a cell whose volume the potential had set, and HSE06 was run on the result. A gap lies between a cell's highest filled and lowest empty levels at Γ. The gap without tail states leaves about four orbitals per hundred atoms out of each band. The formation energy is from the elements' crystals, with no correction. The quench is many orders of magnitude faster than any real melt's, and the glass has no hydrogen or pores, so a deposited film may be denser or lighter. This composition may crystallise or unmix when it is really melted. In tests r²SCAN-D3 lowered the potential's resting cells by 20 to 75 meV/atom, so the potential's structures are approximate.", "check_against_measurements": "None of these values has been checked against measurements.", "atoms_in_the_cell": {"Ge": 24, "S": 32, "Se": 7, "Si": 16}, "shows_crystalline_order": false, "formation_energy_ev_per_atom": -0.291, "r2scan_gap_ev": 0.946, "r2scan_gap_without_tail_states_ev": 1.871, "hse06_gap_ev": 1.298, "hse06_gap_without_tail_states_ev": 2.325, "relaxation": {"converged": true, "steps": 15, "energy_change_ev": -2.175, "largest_force_left_ev_per_angstrom": 0.031}, "structure_from_the_learned_potential": {"cubic_cell_side_angstrom": 13.111, "positions_angstrom": {"Ge": [[9.819, 5.94, 7.524], [10.776, 3.976, 8.83], [3.634, 10.802, 12.106], [5.524, 8.062, 10.009], [3.295, 8.751, 10.775], [6.117, 11.186, 12.314], [12.816, 7.023, 9.944], [5.082, 7.646, 0.496], [5.529, 6.004, 8.651], [5.63, 3.885, 0.857], [3.122, 3.392, 1.245], [1.379, 8.715, 9.239], [8.786, 7.513, 0.581], [8.15, 5.999, 2.992], [0.045, 7.001, 12.42], [1.09, 9.664, 6.858], [11.446, 11.393, 2.16], [6.876, 7.244, 11.962], [2.762, 0.886, 1.385], [2.673, 7.257, 12.669], [11.136, 8.315, 0.018], [6.025, 9.839, 1.323], [13.099, 0.373, 5.045], [10.902, 7.858, 8.63]], "S": [[8.197, 9.324, 1.817], [10.817, 1.561, 11.684], [9.637, 11.529, 12.041], [1.314, 2.296, 11.374], [4.647, 0.808, 7.593], [0.429, 11.556, 3.552], [8.801, 4.201, 12.062], [2.103, 1.339, 4.497], [0.961, 4.278, 6.012], [7.598, 2.772, 6.741], [11.592, 9.573, 7.174], [6.16, 4.205, 9.91], [2.36, 12.311, 10.996], [12.002, 9.147, 1.89], [7.988, 0.968, 10.345], [6.726, 12.697, 5.43], [2.385, 4.562, 3.024], [4.902, 0.27, 1.934], [10.483, 12.642, 8.585], [12.263, 3.044, 3.634], [8.312, 3.683, 3.302], [12.975, 4.851, 0.028], [9.438, 8.969, 9.949], [12.761, 12.258, 0.387], [5.191, 2.73, 4.598], [7.842, 1.306, 0.673], [2.939, 5.332, 11.376], [7.622, 8.594, 6.898], [6.734, 5.891, 5.257], [11.141, 2.606, 6.937], [12.682, 10.509, 10.432], [6.927, 11.422, 8.779]], "Se": [[4.41, 10.205, 6.915], [0.798, 12.107, 7.451], [5.63, 5.973, 2.202], [10.809, 5.879, 5.334], [2.588, 10.24, 1.131], [13.07, 4.814, 9.116], [4.91, 1.632, 11.568]], "Si": [[5.672, 12.101, 7.176], [10.781, 9.875, 11.298], [12.065, 11.229, 8.491], [1.307, 12.045, 1.645], [7.024, 3.762, 4.952], [5.962, 0.355, 0.093], [6.178, 9.498, 8.206], [1.232, 3.232, 4.182], [6.727, 4.843, 11.859], [12.007, 3.94, 5.578], [9.896, 13.096, 10.592], [1.729, 4.052, 12.518], [6.015, 1.476, 6.1], [8.746, 2.064, 11.986], [2.799, 0.938, 12.078], [7.469, 6.466, 7.245]]}}, "structure_relaxed_by_dft": {"cubic_cell_side_angstrom": 13.111, "positions_angstrom": {"Ge": [[9.749, 5.863, 7.694], [10.876, 3.909, 9.008], [3.73, 10.799, 11.931], [5.379, 7.892, 9.73], [3.241, 8.725, 10.688], [6.248, 11.209, 11.961], [12.817, 7.034, 10.007], [4.859, 7.589, 0.565], [5.273, 5.841, 8.253], [4.894, 4.243, 0.139], [2.884, 3.111, 1.241], [1.206, 8.841, 9.3], [8.621, 7.263, 0.717], [9.162, 5.922, 3.541], [13.084, 6.979, 12.478], [0.83, 9.548, 6.86], [11.465, 11.339, 2.378], [6.584, 7.346, 11.876], [2.814, 0.672, 1.239], [2.546, 7.37, 12.638], [11.093, 8.196, 0.251], [6.288, 9.602, 0.735], [13.047, 0.312, 4.899], [10.793, 7.815, 8.841]], "S": [[8.125, 9.205, 1.889], [10.731, 1.623, 12.12], [9.737, 11.511, 12.256], [1.324, 2.208, 11.173], [4.716, 0.992, 7.518], [0.618, 11.442, 3.622], [8.598, 4.273, 12.212], [1.996, 1.336, 4.596], [1.077, 4.518, 5.972], [7.708, 2.816, 6.732], [11.489, 9.605, 7.383], [6.27, 4.225, 9.666], [2.488, 12.243, 10.718], [11.91, 9.064, 2.128], [8.06, 1.021, 10.43], [6.727, 12.769, 5.356], [2.471, 4.438, 2.979], [4.859, 0.047, 1.891], [10.643, 12.807, 8.92], [12.264, 3.169, 3.722], [8.775, 3.65, 3.385], [12.836, 4.768, 12.946], [9.395, 9.055, 10.081], [12.677, 12.384, 0.575], [5.459, 2.862, 4.416], [7.61, 1.411, 0.777], [3.118, 5.217, 11.709], [7.631, 8.719, 6.878], [7.189, 5.972, 5.048], [11.25, 2.727, 6.995], [12.748, 10.448, 10.55], [6.837, 11.492, 8.685]], "Se": [[4.321, 10.347, 6.806], [0.719, 12.015, 7.439], [5.491, 5.797, 1.946], [10.966, 6.126, 5.567], [2.54, 10.199, 0.937], [0.068, 4.974, 9.002], [4.942, 1.579, 11.555]], "Si": [[5.611, 12.203, 7.09], [10.784, 9.787, 11.524], [12.077, 11.266, 8.662], [1.297, 11.991, 1.637], [7.319, 3.795, 4.887], [5.949, 0.218, 0.052], [6.085, 9.557, 8.131], [1.248, 3.289, 4.247], [6.616, 4.935, 11.601], [12.116, 4.079, 5.676], [9.914, 0.062, 10.907], [1.588, 3.864, 12.504], [6.102, 1.587, 6.006], [8.649, 2.145, 12.164], [2.802, 0.829, 11.93], [7.444, 6.589, 7.207]]}}, "run_times": ["a learned potential's quench at 0.5 K/ps in LAMMPS, 4 melts to a run, 4 runs (399 to 401 atoms): 8,189 to 8,534 s each on 4 vCPUs (AMD EPYC).", "a learned potential's quench of 6 small cells in LAMMPS (80 atoms): 407 s on 4 vCPUs (AMD EPYC).", "r²SCAN-D3 relaxation, 6 runs (79 to 81 atoms): 103 to 191 s each on 16 vCPUs (AMD EPYC).", "r²SCAN-D3 single point, 6 runs (79 to 81 atoms): 8 to 11 s each on 16 vCPUs (AMD EPYC).", "HSE06 single point, 6 runs (79 to 81 atoms): 21 to 38 s each on 16 vCPUs (AMD EPYC)."]}